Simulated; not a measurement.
{"title": "Ordered monolayers of R–PO(OH)₂ (R = benzyl) on bare NiAl(110)", "method": "Plane-wave PAW DFT in VASP 6.6.1, at 0 K with no vibrations. rev-vdW-DF2 relaxed the structures, and r²SCAN+rVV10, optB88-vdW and BEEF-vdW are single points on those. The three vdW-DFs use VASP's recommended PAW datasets at 500 eV, and r²SCAN+rVV10 harder ones at 600 eV. The single points have real-space projectors, a dipole correction and on a metal a finer mesh of k-points than the relaxations. Smearing is Gaussian, of 0.15 eV on a metal and otherwise 0.03, and energies are extrapolated to none. At each density, rigid molecules with extended chains were packed from random starts, the learned potential PET-MAD-S with D3 relaxed and varied the best of those, and DFT relaxed the lowest few. The free molecule is the lowest of up to four conformers, with its chain extended. A second search on the potential began from the lowest arrangements of the heads and their protons that it had found with ethyl tails. A further search started with a ring lying flat on the face, and kept only layers whose every molecule is bound to it.", "known_errors": "This kind of calculation missed our marks against measured monolayers, each of which was compared at its measured density, or else at the one with the lowest energy per molecule. For 33 layers the change of work function was off by 0.5 to 0.6 eV (69 to 87%, by the functional), mostly too negative, which is about as poor as guessing one value. Only 8 of those were measured from a clean face, and there rev-vdW-DF2 was off by 0.4 eV (56%). The tilts of 22 were off by 23° (109%), mostly too large. The thicknesses of 13 were off by 18%, and the densities of 18 by 19%, both mostly too small. The energies are unchecked. A second, harder search of 55 random layers found a packing over 0.1 eV lower for 3 of them, by up to 0.3 eV (16%). It moved their changes of work function, which depend strongly on the packing, by about 0.14 eV (12%) on average, and by up to 1.6 eV. Finer k-points moved 16 layers' energies by at most 0.02 eV (0.3% on average). The layer is a perfect crystal with at most three molecules in its cell, on a flat face. So small a cell can space the heads unevenly, which overstates a layer's crowding. A real layer has disordered chains, domains and pinholes, and may rebuild the face, as thiolates do on Cu, Ag and Au by binding adatoms. The search started from the stated form of the head, with acidic protons free to move, so another form may be lower. No barrier to forming the layer, or to its falling apart, was calculated. The energies leave out the entropy that a gas loses on binding, and any solvent, so they don't by themselves say which density forms. ", "face": {"name": "bare NiAl(110)", "made": "The slab was cut from the bulk crystal, with 4 atomic layers. The lowest 2 are held at the bulk's places. It keeps the lattice constants of r²SCAN+rVV10, and was relaxed again in each layer's own cell."}, "molecule": {"formula": "C₇H₉O₃P", "smiles": "OP(=O)(O)Cc1ccccc1", "R": "benzyl"}, "equation": "R–PO(OH)₂ → RPO₃H* + ½ H₂", "notation": "* marks what is on the face, and a negative energy is downhill from the clean face and the gas. A tilt is from the face's normal, and the thickness runs from the clean face's highest atom to each molecule's highest, both other than H, and is averaged over the cell's molecules. The change of work function is that of the vacuum level over the face, against that under the slab.", "layers": [{"molecules_per_nm²": 4.33, "area_per_molecule_Å²": 23.1, "molecules_in_the_cell": 2, "k_points": "7×5", "energy_of_the_equation_per_molecule_eV": {"rev-vdW-DF2": -2.64, "r²SCAN+rVV10": -2.7, "optB88-vdW": -2.98, "BEEF-vdW": -2.18}, "energy_per_area_in_rev-vdW-DF2_eV_per_nm²": -11.4, "change_of_work_function_eV": {"rev-vdW-DF2": -1.66, "r²SCAN+rVV10": -1.76, "optB88-vdW": -1.65, "BEEF-vdW": -1.61}, "work_function_of_the_clean_slab_eV": {"rev-vdW-DF2": 4.9, "r²SCAN+rVV10": 4.86, "optB88-vdW": 4.87, "BEEF-vdW": 4.89}, "tilt_of_each_tail_degrees": [41, 34], "thickness_Å": 7.9, "each_molecule's_bonds_to_the_face_Å": ["O–Al 1.89, O–Al 1.92", "O–Al 1.88, O–Al 1.94"], "packings_relaxed_with_the_potential": 240, "DFT's_other_packings_above_it_eV_per_molecule": [0.06]}, {"molecules_per_nm²": 3.46, "area_per_molecule_Å²": 28.9, "molecules_in_the_cell": 2, "k_points": "4×8", "energy_of_the_equation_per_molecule_eV": {"rev-vdW-DF2": -2.7, "r²SCAN+rVV10": -2.76, "optB88-vdW": -3.03, "BEEF-vdW": -2.35}, "energy_per_area_in_rev-vdW-DF2_eV_per_nm²": -9.4, "change_of_work_function_eV": {"rev-vdW-DF2": -1.45, "r²SCAN+rVV10": -1.55, "optB88-vdW": -1.45, "BEEF-vdW": -1.4}, "work_function_of_the_clean_slab_eV": {"rev-vdW-DF2": 4.91, "r²SCAN+rVV10": 4.88, "optB88-vdW": 4.89, "BEEF-vdW": 4.91}, "tilt_of_each_tail_degrees": [60, 46], "thickness_Å": 7.2, "each_molecule's_bonds_to_the_face_Å": ["O–Al 1.85, O–Al 1.87", "O–Al 1.93, O–Al 1.95"], "packings_relaxed_with_the_potential": 239, "DFT's_other_packings_above_it_eV_per_molecule": [0.19, 0.29]}], "between_the_densities": {"molecules_per_nm²_with_the_lowest_energy_per_molecule": {"rev-vdW-DF2": 3.46, "r²SCAN+rVV10": 3.46, "optB88-vdW": 3.46, "BEEF-vdW": 3.46}, "one_density_is_within_0.05_eV_of_the_lowest_in_every_method": true, "energy_of_each_added_molecule_eV": {"from 3.46 to 4.33 per nm²": {"rev-vdW-DF2": -2.4, "r²SCAN+rVV10": -2.5, "optB88-vdW": -2.8, "BEEF-vdW": -1.5}}, "note": "An added molecule's energy is a small difference between two layers, which magnifies their errors several times."}, "structure_of_one_layer": {"molecules_per_nm²": 4.33, "cell_Å": [[5.715, 0.0, 0.0], [0.0, 8.082, 0.0], [0.0, 0.0, 36.0]], "atoms_Å": ["Ni 2.86 6.06 1.00 held", "Al 4.29 0.00 1.00 held", "Ni 2.86 0.00 3.02 held", "Al 4.29 2.02 3.02 held", "Ni 2.86 2.02 5.09", "Al 4.29 4.04 5.01", "Ni 2.89 4.04 6.89", "Al 4.26 6.09 7.30", "Ni 2.86 2.02 1.00 held", "Al 4.29 4.04 1.00 held", "Ni 2.86 4.04 3.02 held", "Al 4.29 6.06 3.02 held", "Ni 2.85 6.06 5.05", "Al 4.29 0.00 5.02", "Ni 2.84 0.01 6.88", "Al 4.32 2.02 7.41", "Ni 0.00 6.06 1.00 held", "Al 1.43 0.00 1.00 held", "Ni 0.00 0.00 3.02 held", "Al 1.43 2.02 3.02 held", "Ni -0.00 2.02 5.04", "Al 1.43 4.04 5.03", "Ni -0.03 4.03 6.89", "Al 1.44 6.05 7.35", "Ni 0.00 2.02 1.00 held", "Al 1.43 4.04 1.00 held", "Ni 0.00 4.04 3.02 held", "Al 1.43 6.06 3.02 held", "Ni 0.00 6.06 5.11", "Al 1.43 0.00 5.01", "Ni 0.02 0.03 6.89", "Al 1.42 2.04 7.40", "O 4.40 6.27 9.21", "P 5.63 5.80 10.03", "O 6.93 5.88 9.22", "O 5.37 4.34 10.59", "C 5.74 6.83 11.50", "C 6.57 6.28 12.64", "C 7.86 5.75 12.43", "C 8.59 5.24 13.49", "C 8.07 5.25 14.79", "C 6.80 5.79 15.01", "C 6.06 6.30 13.94", "H 5.10 3.62 9.96", "H 4.72 7.04 11.84", "H 6.16 7.79 11.13", "H 8.27 5.74 11.41", "H 9.59 4.83 13.32", "H 8.65 4.84 15.62", "H 6.38 5.81 16.02", "H 5.08 6.74 14.12", "O 1.62 1.95 9.26", "P 2.89 1.62 10.07", "O 4.18 2.08 9.35", "O 2.96 0.08 10.44", "C 2.68 2.41 11.67", "C 3.49 1.93 12.85", "C 2.92 1.02 13.75", "C 3.56 0.69 14.95", "C 4.80 1.26 15.25", "C 5.40 2.13 14.34", "C 4.75 2.46 13.15", "H 3.40 -0.56 9.81", "H 1.60 2.31 11.88", "H 2.86 3.48 11.48", "H 1.94 0.59 13.54", "H 3.09 -0.01 15.64", "H 5.30 1.02 16.19", "H 6.37 2.59 14.57", "H 5.21 3.18 12.46"]}, "run_times": ["rev-vdW-DF2 relaxation of a molecule in VASP, with the learned potential PET-MAD-S choosing the steps, 4 runs (20 atoms): 367 to 584 s each on 32 vCPUs (AMD EPYC).", "single points of a molecule in VASP, in rev-vdW-DF2, optB88-vdW, BEEF-vdW (20 atoms): 721 s on 32 vCPUs (AMD EPYC).", "single points of a molecule in VASP, in r²SCAN+rVV10 (20 atoms): 303 s on 32 vCPUs (AMD EPYC).", "rev-vdW-DF2 relaxation of a molecule in VASP, with the learned potential PET-MAD-S choosing the steps (2 atoms): 160 s on 8 vCPUs (AMD EPYC).", "single points of a molecule in VASP, in rev-vdW-DF2, optB88-vdW, BEEF-vdW (2 atoms): 206 s on 8 vCPUs (AMD EPYC).", "single points of a molecule in VASP, in r²SCAN+rVV10 (2 atoms): 183 s on 8 vCPUs (AMD EPYC).", "search over packings with the learned potential PET-MAD-S and D3, 14 runs (56 to 78 atoms): 287 to 706 s each on 32 vCPUs (AMD EPYC, Intel Xeon).", "rev-vdW-DF2 relaxation in VASP, with the learned potential PET-MAD-S choosing the steps, 6 runs (70 to 78 atoms): 1,158 to 3,956 s each on 32 vCPUs (AMD EPYC).", "rev-vdW-DF2 relaxation in VASP, with the learned potential PET-MAD-S choosing the steps, 5 runs (32 to 40 atoms): 820 to 1,440 s each on 16 vCPUs (AMD EPYC, Intel Xeon).", "single points in VASP, in rev-vdW-DF2, optB88-vdW, BEEF-vdW, 2 runs (70 to 78 atoms): 2,215 to 2,528 s each on 32 vCPUs (AMD EPYC).", "single points in VASP, in r²SCAN+rVV10, 4 runs (32 to 78 atoms): 4,509 to 7,757 s each on 32 vCPUs (AMD EPYC, Intel Xeon).", "single points in VASP, in rev-vdW-DF2, with spin, 2 runs (70 to 78 atoms): 683 to 815 s each on 32 vCPUs (AMD EPYC).", "single points in VASP, in rev-vdW-DF2, optB88-vdW, BEEF-vdW, 2 runs (32 to 40 atoms): 2,320 to 3,900 s each on 16 vCPUs (AMD EPYC)."]}